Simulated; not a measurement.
{"property": "nucleation of a metal on a surface: a small cluster, flat against heaped", "metal": "Au", "atoms": 4, "substrate": "monolayer MoSe₂", "series": ["Au clusters on monolayer MoSe₂, by the number of atoms", "Clusters of 4 atoms on monolayer MoSe₂, by the metal", "Clusters of 4 Au atoms, by the substrate"], "slab": "It's one free-standing layer. Its cell has 48 atoms.", "method": "Plane-wave PAW DFT, with a dipole correction, a 2×2 k-mesh and 0.03 eV of Gaussian smearing, from which the energies are extrapolated to none. r²SCAN+rVV10 (cutoff 450 eV) chose the structures. PBEsol (420 eV) and rev-vdW-DF2 (420 eV) relaxed those again wherever they give a value, with no wider search. Each of these has its own lattice constant. HSE06+D3(BJ) (420 eV) gives single points on r²SCAN+rVV10's structures. In the DFT code each final energy had a search for lower electronic states with collinear spins, which doesn't try every magnetic order. There is no spin–orbit, zero-point or thermal term, and no vibrations were calculated. The free atom is in each method's lowest state, which needn't be the real atom's.", "search": "The learned potentials PET-MAD-S v1.6.0 and PET-OMat-S v1.0.0 (with D3) and a third one relaxed 486 random, grown and altered starts, and any that split or came within 4.3 Å of its periodic image was dropped. r²SCAN+rVV10 at 450 eV on a 1×1 k-mesh shifted off Γ began to relax 15 of their low structures, and went on with 6, of which 4 had the full settings. A potential also chose some of the relaxations' steps, but every structure here ends on DFT's own forces (at most 0.06 eV/Å, or 0.08 in the other relaxed methods).", "definitions": "A cluster is heaped if an atom sits on top of others, or stands over 1.2 Å above one and clearly further from the slab, so an upright one counts. Any other is called flat, and can be tilted, puckered or even three-dimensional. Either may be a saddle. One under which a bond of the slab has parted counts apart, as reacted. Reactions, alloying and defects weren't searched for. But for their difference, the energies are of the lower of flat and heaped, and a positive binding is a gain.", "known_errors": "This method missed our own marks against measurements. In r²SCAN+rVV10, dimers' binding on metals had a median error of 47% (0.09 eV; always guessing the measured median gives 34%), too strong in 6 of 14, with the right sign in 10 of 11 changes over 0.1 eV. Lone atoms' binding, nearly all on metals, had a median error of 26% (0.53 eV; always guessing the measured median gives 15%), too strong in 21 of 26, with the right sign in 48 of 62 changes over 0.1 eV. Whether the flat cluster of six is the lower gave the observed wetting in 50 of 59 pairs, and wrongly said 'wets' in 9 and 'does not wet' in 0, while guessing that metals alone are wetted gets 50. No nitride, silica or passivated face was among these. A search of twice the effort from another seed, on 25 random pairs of this sort, ended over 0.1 eV lower for 8 of 129 structures and as much higher for 1 (by at most 1.2 eV, or 11% of that one's binding against free atoms). It found 6 forms that the first hadn't, and missed 3. With a denser mesh (and a metal one layer thicker) or a wider sheet, the binding per atom of 12 clusters of four against free atoms moved by at most 0.09 eV (2%). Heaped less flat moved by at most 0.11 eV (10% of its mean size), but for one case whose new search missed the lowest heap, by 2.0 eV.", "note": "Its flat form's atoms differ in height by 0.9 Å, so that form isn't a level layer.", "energies_eV": {"heaped less flat, for the whole cluster (positive if flat is lower)": {"r²SCAN+rVV10": -0.94, "PBEsol": -0.95, "rev-vdW-DF2": -0.86, "HSE06+D3(BJ)": -0.77}, "binding per atom, against lone adatoms": {"r²SCAN+rVV10": 1.26, "PBEsol": 1.2, "rev-vdW-DF2": 1.15, "HSE06+D3(BJ)": 1.12}, "binding of the last atom, against a lone adatom": {"r²SCAN+rVV10": 2.0, "PBEsol": 1.94, "rev-vdW-DF2": 1.83}, "energy per atom over the bulk metal": {"r²SCAN+rVV10": 1.52, "PBEsol": 1.42, "rev-vdW-DF2": 1.28}, "binding per atom, against free atoms": {"r²SCAN+rVV10": 2.3, "PBEsol": 2.31, "rev-vdW-DF2": 2.09, "HSE06+D3(BJ)": 2.14}, "binding against two clusters, of 2 and 2 atoms": {"r²SCAN+rVV10": 1.36, "PBEsol": 1.34, "rev-vdW-DF2": 1.11, "HSE06+D3(BJ)": 1.21}}, "agreement_on_the_sign": {"heaped less flat, for the whole cluster (positive if flat is lower)": "all 4 methods agree", "binding per atom, against lone adatoms": "all 4 methods agree"}, "structures_in_r²SCAN+rVV10": {"surface_cell_ang": [[13.22, 0.0], [6.61, 11.44]], "flat": {"shape": "three-dimensional", "raised_atoms": 0, "distances_between_neighbours_ang": [2.66, 2.66, 2.67, 2.67, 2.79], "each_atom's_nearest_in_the_slab_ang": ["Se 3.23", "Se 2.64", "Se 3.23", "Se 2.60"], "heights_over_the_clean_slab's_highest_atom_but_H_ang": [3.11, 2.25, 3.12, 2.26], "largest_move_of_a_slab_atom_but_H_ang": 0.09, "bader_charge_e": -0.12, "atoms'_Hirshfeld_moments_muB": [0.0, 0.0, 0.0, 0.0], "moment_of_the_cell_muB": 0.0, "highest_filled_and_lowest_empty_level_on_the_mesh_from_the_vacuum_eV": [-5.4, -4.6], "binding_within_the_cluster_lifted_off_and_frozen_eV": 6.37, "binding_of_that_frozen_cluster_to_the_slab_eV": 1.89, "distance_to_its_periodic_image_ang": 9.0, "atoms_from_its_middle_ang": ["Au 1.05 -1.82 0.43", "Au -1.21 -0.70 -0.43", "Au -1.05 1.82 0.43", "Au 1.21 0.70 -0.43"], "nearest_slab_atoms_ang": ["Se 2.38 1.38 -2.65", "Se -2.46 -1.42 -2.64", "Se 0.79 -1.48 -2.77", "Se -0.88 1.43 -2.77"]}, "heaped": {"shape": "planar", "raised_atoms": 2, "distances_between_neighbours_ang": [2.52, 2.56, 2.63, 2.7], "each_atom's_nearest_in_the_slab_ang": ["Se 4.94", "Se 2.38", "Se 4.02", "Se 2.52"], "heights_over_the_clean_slab's_highest_atom_but_H_ang": [4.88, 2.32, 3.7, 2.25], "largest_move_of_a_slab_atom_but_H_ang": 0.05, "bader_charge_e": -0.24, "atoms'_Hirshfeld_moments_muB": [0.0, 0.0, 0.0, 0.0], "moment_of_the_cell_muB": 0.0, "highest_filled_and_lowest_empty_level_on_the_mesh_from_the_vacuum_eV": [-5.67, -4.26], "binding_within_the_cluster_lifted_off_and_frozen_eV": 6.6, "binding_of_that_frozen_cluster_to_the_slab_eV": 2.61, "distance_to_its_periodic_image_ang": 9.7, "atoms_from_its_middle_ang": ["Au -0.09 -1.70 1.59", "Au 0.03 -1.67 -0.97", "Au 0.00 0.65 0.42", "Au 0.06 2.71 -1.04"], "nearest_slab_atoms_ang": ["Se 0.09 -1.91 -3.34", "Se 0.10 3.82 -3.29", "Se -1.56 0.95 -3.28", "Se 1.75 0.95 -3.28"]}}, "states_in_HSE06+D3(BJ)": {"flat": {"moment_of_the_cell_muB": 0.0, "highest_filled_and_lowest_empty_level_on_the_mesh_from_the_vacuum_eV": [-5.36, -4.3]}, "heaped": {"moment_of_the_cell_muB": 0.0, "highest_filled_and_lowest_empty_level_on_the_mesh_from_the_vacuum_eV": [-5.68, -4.04]}, "clean slab": {"band_edges_from_the_vacuum_on_a_3x3_mesh_through_Gamma_eV": [-5.72, -3.81]}, "D3's_part_of_heaped_less_flat_which_can_jump_with_coordination_eV": 0.37}, "lone_adatom": {"binding_against_the_free_atom_eV": {"r²SCAN+rVV10": 1.04, "PBEsol": 1.11, "rev-vdW-DF2": 0.94, "HSE06+D3(BJ)": 1.02}, "in_r²SCAN+rVV10": {"each_atom's_nearest_in_the_slab_ang": ["Se 2.78, Se 2.79, Se 2.82"], "heights_over_the_clean_slab's_highest_atom_but_H_ang": [2.06], "largest_move_of_a_slab_atom_but_H_ang": 0.02, "bader_charge_e": -0.06, "atoms'_Hirshfeld_moments_muB": [0.5], "moment_of_the_cell_muB": 1.0, "highest_filled_and_lowest_empty_level_on_the_mesh_from_the_vacuum_eV": [-5.12, -4.64]}}, "free_atom's_unpaired_electrons": {"r²SCAN+rVV10": 1.0, "PBEsol": 1.0, "rev-vdW-DF2": 1.0, "HSE06+D3(BJ)": 1.0}, "bulk_metal_cohesive_energy_eV": {"r²SCAN+rVV10": 3.82, "PBEsol": 3.73, "rev-vdW-DF2": 3.37}, "clean_slab_in_r²SCAN+rVV10": {"band_edges_from_the_vacuum_on_a_3x3_mesh_through_Gamma_eV": [-5.58, -4.01]}, "other_runs": "Those of the lone adatom, the clean slab and the other references are in this pair's record of two atoms, and each smaller cluster's in its own.", "run_times": ["relaxations with a learned potential, and not DFT, 5 runs (52 atoms): 1 to 14 s each on one shared H100.", "search for a cluster's structures on the learned potential PET-MAD-S v1.6.0 (52 atoms): 264 s on 8 vCPUs (AMD EPYC).", "search for a cluster's structures on the learned potential PET-OMat-S v1.0.0 (52 atoms): 200 s on 8 vCPUs (AMD EPYC).", "r²SCAN+rVV10 points of a first look at a cluster, in the DFT code, 6 runs (52 atoms): 88 to 227 s each on 8 vCPUs (AMD EPYC, AMD EPYC 9755, Intel Xeon).", "r²SCAN+rVV10 points of a first look at a cluster (first steps chosen on PET-MAD-S v1.6.0, corrected to them), in the DFT code, 5 runs (52 atoms): 116 to 166 s each on 8 vCPUs (AMD EPYC, AMD EPYC 9755, Intel Xeon).", "r²SCAN+rVV10 points of a first look at a cluster (first steps chosen on PET-OMat-S v1.0.0, corrected to them), in the DFT code, 4 runs (52 atoms): 112 to 225 s each on 8 vCPUs (AMD EPYC, AMD EPYC 9755, Intel Xeon).", "r²SCAN+rVV10 points that relax a cluster (first steps chosen on PET-OMat-S v1.0.0, corrected to them), in the DFT code (52 atoms): 192 s on 8 vCPUs (Intel Xeon).", "r²SCAN+rVV10 points that relax a cluster, with the search for lower states (first steps chosen on PET-OMat-S v1.0.0, corrected to them), in the DFT code (52 atoms): 1,361 s on 16 vCPUs (Intel Xeon).", "r²SCAN+rVV10 points that relax a cluster, with the search for lower states (first steps chosen on PET-MAD-S v1.6.0, corrected to them), in the DFT code (52 atoms): 964 s on 16 vCPUs (Intel Xeon).", "r²SCAN+rVV10 points that relax a cluster, with the search for lower states, in the DFT code, 2 runs (52 atoms): 311 to 597 s each on 16 vCPUs (AMD EPYC, Intel Xeon).", "PBEsol points that relax a cluster, with the search for lower states, in the DFT code (52 atoms): 182 s on 16 vCPUs (Intel Xeon).", "rev-vdW-DF2 points that relax a cluster, with the search for lower states, in the DFT code (52 atoms): 181 s on 16 vCPUs (AMD EPYC).", "HSE06+D3(BJ) single point of a cluster on its slab, with the search for lower states, in the DFT code, 2 runs (52 atoms): 51 s each on one H100.", "r²SCAN+rVV10 single points of a cluster lifted off its slab, with the search for lower states, in the DFT code, 2 runs (4 atoms): 53 to 223 s each on 8 vCPUs (AMD EPYC 9755).", "PBEsol points that relax a cluster, with the search for lower states (first steps chosen on PET-MAD-S v1.6.0, corrected to them), in the DFT code (52 atoms): 76 s on 16 vCPUs (AMD EPYC).", "rev-vdW-DF2 points that relax a cluster, with the search for lower states (first steps chosen on PET-MAD-S v1.6.0, corrected to them), in the DFT code (52 atoms): 106 s on 16 vCPUs (AMD EPYC)."]}